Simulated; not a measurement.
{"series": "Solutes and the host's own atoms diffusing along the Σ5 (210)[001] symmetric tilt boundary of Nb (bcc)", "what_changes": "the moving element", "about": "These values are gathered from the members' own records, and the series may have further members that aren't given here. A pair of members is compared in the methods that have both. The methods disagree on it if two put it in opposite orders, each by more than any stated margin, and it's otherwise too close to tell if one is within that margin. Signs are counted likewise. A percentage is null where the mean size is within the margin. Agreement between methods doesn't show that they're right.", "quantities": [{"quantity": "activation energy in the easiest direction, in eV", "methods_and_checks": [{"for": ["H", "C", "O", "Nb's own atoms"], "about": "r²SCAN forms and saddles in the DFT code, from a learned potential's search, with the other methods as single points on those structures, scaled to their own lattices. They're at 0 K, with one defect in a small periodic cell. Each activation energy counts from the lowest state in its own cell, so a boundary that binds the mover can have a higher one than the crystal and still carry more. H, B, C, N and O were made to travel only as interstitials. This sort missed its lab check, of activation energies in metals. Differences between guests in one metal were off by 0.41 eV, or 148% of their measured size. Differences between metals' self-diffusion were off by 0.50 eV, or 54% of their measured size. Most guests' measurements are of the triple product, which includes segregation, and were compared with the route's top over the guest in the perfect crystal. The median of three of our higher-energy boundaries stood for a polycrystal. Each was taken in its easiest direction, though a real polycrystal needs the harder ones too."}, {"for": ["Co"], "about": "r²SCAN forms and saddles in the DFT code, from a learned potential's search, with the other methods as single points on those structures, scaled to their own lattices. They're at 0 K, with one defect in a small periodic cell. Each activation energy counts from the lowest state in its own cell, so a boundary that binds the mover can have a higher one than the crystal and still carry more. H, B, C, N and O were made to travel only as interstitials. This sort missed its lab check, of activation energies in metals. Differences between guests in one metal were off by 0.41 eV, or 148% of their measured size. Differences between metals' self-diffusion were off by 0.50 eV, or 54% of their measured size. Most guests' measurements are of the triple product, which includes segregation, and were compared with the route's top over the guest in the perfect crystal. The median of three of our higher-energy boundaries stood for a polycrystal. Each was taken in its easiest direction, though a real polycrystal needs the harder ones too."}], "members": [{"member": "H", "r²SCAN": 0.19, "PBEsol": 0.2, "RPBE": 0.2}, {"member": "C", "r²SCAN": 1.44, "PBEsol": 1.54, "RPBE": 1.38}, {"member": "O", "r²SCAN": 1.09, "PBEsol": 1.07, "RPBE": 0.95}, {"member": "Co", "note": "For Co as an interstitial, or on a site beside an interstitial Nb atom, at the boundary: in its lowest form the two sides have sheared by 0.4 Å, which one defect couldn't do to a wide boundary, so its energy depends on the cell's coverage. For Co as an interstitial, or on a site beside an interstitial Nb atom, at the boundary: its highest hop along [001] moves 5 atoms at once, by 8.2 Å in all, in a cell only 9.9 Å wide, so its barrier may depend on that width.", "r²SCAN": 1.28, "PBEsol": 1.33, "RPBE": 1.23}, {"member": "Nb's own atoms", "note": "For the Nb interstitial, at the boundary: in its lowest form the two sides have sheared by 0.5 Å, which one defect couldn't do to a wide boundary, so its energy depends on the cell's coverage.", "r²SCAN": 0.66, "PBEsol": 0.8, "RPBE": 0.65}], "agreement": {"margin": 0.05, "PBEsol against r²SCAN": {"on_each_member's_sign": {"agree": 5, "disagree": 0}, "on_each_pair's_order": {"agree": 10, "disagree": 0}, "mean_difference": 0.056, "mean_absolute_difference_as_percent_of_the_mean_size": 6.9, "mean_absolute_difference_in_changes_between_members_as_percent_of_their_mean_size": 13.1}, "RPBE against r²SCAN": {"on_each_member's_sign": {"agree": 5, "disagree": 0}, "on_each_pair's_order": {"agree": 10, "disagree": 0}, "mean_difference": -0.05, "mean_absolute_difference_as_percent_of_the_mean_size": 5.8, "mean_absolute_difference_in_changes_between_members_as_percent_of_their_mean_size": 11.2}}}, {"quantity": "segregation energy of the lowest state, in eV (negative where it's bound)", "methods_and_checks": [{"for": ["H", "C", "O"], "about": "r²SCAN forms and saddles in the DFT code, from a learned potential's search, with the other methods as single points on those structures, scaled to their own lattices. They're at 0 K, with one defect in a small periodic cell. Each activation energy counts from the lowest state in its own cell, so a boundary that binds the mover can have a higher one than the crystal and still carry more. H, B, C, N and O were made to travel only as interstitials. This sort missed its lab check, of activation energies in metals. Differences between guests in one metal were off by 0.41 eV, or 148% of their measured size. Differences between metals' self-diffusion were off by 0.50 eV, or 54% of their measured size. Most guests' measurements are of the triple product, which includes segregation, and were compared with the route's top over the guest in the perfect crystal. The median of three of our higher-energy boundaries stood for a polycrystal. Each was taken in its easiest direction, though a real polycrystal needs the harder ones too."}, {"for": ["Co"], "about": "r²SCAN forms and saddles in the DFT code, from a learned potential's search, with the other methods as single points on those structures, scaled to their own lattices. They're at 0 K, with one defect in a small periodic cell. Each activation energy counts from the lowest state in its own cell, so a boundary that binds the mover can have a higher one than the crystal and still carry more. H, B, C, N and O were made to travel only as interstitials. This sort missed its lab check, of activation energies in metals. Differences between guests in one metal were off by 0.41 eV, or 148% of their measured size. Differences between metals' self-diffusion were off by 0.50 eV, or 54% of their measured size. Most guests' measurements are of the triple product, which includes segregation, and were compared with the route's top over the guest in the perfect crystal. The median of three of our higher-energy boundaries stood for a polycrystal. Each was taken in its easiest direction, though a real polycrystal needs the harder ones too."}], "members": [{"member": "H", "r²SCAN": -0.03, "PBEsol": -0.1, "RPBE": -0.05}, {"member": "C", "r²SCAN": -0.73, "PBEsol": -0.93, "RPBE": -0.74}, {"member": "O", "r²SCAN": -0.33, "PBEsol": -0.47, "RPBE": -0.38}, {"member": "Co", "note": "For Co as an interstitial, or on a site beside an interstitial Nb atom, at the boundary: in its lowest form the two sides have sheared by 0.4 Å, which one defect couldn't do to a wide boundary, so its energy depends on the cell's coverage. For Co as an interstitial, or on a site beside an interstitial Nb atom, at the boundary: its highest hop along [001] moves 5 atoms at once, by 8.2 Å in all, in a cell only 9.9 Å wide, so its barrier may depend on that width.", "r²SCAN": -0.61, "PBEsol": -0.72, "RPBE": -0.72}], "agreement": {"margin": 0.05, "PBEsol against r²SCAN": {"on_each_member's_sign": {"agree": 3, "disagree": 0, "too_close_to_tell": 1}, "on_each_pair's_order": {"agree": 6, "disagree": 0}, "mean_difference": -0.13, "mean_absolute_difference_as_percent_of_the_mean_size": 30.6, "mean_absolute_difference_in_changes_between_members_as_percent_of_their_mean_size": 17.6}, "RPBE against r²SCAN": {"on_each_member's_sign": {"agree": 3, "disagree": 0, "too_close_to_tell": 1}, "on_each_pair's_order": {"agree": 5, "disagree": 0, "too_close_to_tell": 1}, "mean_difference": -0.0475, "mean_absolute_difference_as_percent_of_the_mean_size": 11.2, "mean_absolute_difference_in_changes_between_members_as_percent_of_their_mean_size": 13.9}}}, {"quantity": "activation energy in the easiest direction less the perfect crystal's, in eV", "methods_and_checks": [{"for": ["H", "C", "O", "Nb's own atoms"], "about": "r²SCAN forms and saddles in the DFT code, from a learned potential's search, with the other methods as single points on those structures, scaled to their own lattices. They're at 0 K, with one defect in a small periodic cell. Each activation energy counts from the lowest state in its own cell, so a boundary that binds the mover can have a higher one than the crystal and still carry more. H, B, C, N and O were made to travel only as interstitials. This sort missed its lab check, of activation energies in metals. Differences between guests in one metal were off by 0.41 eV, or 148% of their measured size. Differences between metals' self-diffusion were off by 0.50 eV, or 54% of their measured size. Most guests' measurements are of the triple product, which includes segregation, and were compared with the route's top over the guest in the perfect crystal. The median of three of our higher-energy boundaries stood for a polycrystal. Each was taken in its easiest direction, though a real polycrystal needs the harder ones too."}, {"for": ["Co"], "about": "r²SCAN forms and saddles in the DFT code, from a learned potential's search, with the other methods as single points on those structures, scaled to their own lattices. They're at 0 K, with one defect in a small periodic cell. Each activation energy counts from the lowest state in its own cell, so a boundary that binds the mover can have a higher one than the crystal and still carry more. H, B, C, N and O were made to travel only as interstitials. This sort missed its lab check, of activation energies in metals. Differences between guests in one metal were off by 0.41 eV, or 148% of their measured size. Differences between metals' self-diffusion were off by 0.50 eV, or 54% of their measured size. Most guests' measurements are of the triple product, which includes segregation, and were compared with the route's top over the guest in the perfect crystal. The median of three of our higher-energy boundaries stood for a polycrystal. Each was taken in its easiest direction, though a real polycrystal needs the harder ones too."}], "members": [{"member": "H", "r²SCAN": 0.04, "PBEsol": 0.05, "RPBE": 0.05}, {"member": "C", "r²SCAN": 0.05, "PBEsol": 0.1, "RPBE": 0.04}, {"member": "O", "r²SCAN": -0.01, "PBEsol": -0.01, "RPBE": 0.02}, {"member": "Co", "note": "For Co as an interstitial, or on a site beside an interstitial Nb atom, at the boundary: in its lowest form the two sides have sheared by 0.4 Å, which one defect couldn't do to a wide boundary, so its energy depends on the cell's coverage. For Co as an interstitial, or on a site beside an interstitial Nb atom, at the boundary: its highest hop along [001] moves 5 atoms at once, by 8.2 Å in all, in a cell only 9.9 Å wide, so its barrier may depend on that width.", "r²SCAN": -0.8, "PBEsol": -0.93, "RPBE": -0.84}, {"member": "Nb's own atoms", "note": "For the Nb interstitial, at the boundary: in its lowest form the two sides have sheared by 0.5 Å, which one defect couldn't do to a wide boundary, so its energy depends on the cell's coverage.", "r²SCAN": -2.56, "PBEsol": -2.46, "RPBE": -2.42}], "agreement": {"margin": 0.05, "PBEsol against r²SCAN": {"on_each_member's_sign": {"agree": 2, "disagree": 0, "too_close_to_tell": 3}, "on_each_pair's_order": {"agree": 8, "disagree": 0, "too_close_to_tell": 2}, "mean_difference": 0.006, "mean_absolute_difference_as_percent_of_the_mean_size": 8.4, "mean_absolute_difference_in_changes_between_members_as_percent_of_their_mean_size": 8.4}, "RPBE against r²SCAN": {"on_each_member's_sign": {"agree": 2, "disagree": 0, "too_close_to_tell": 3}, "on_each_pair's_order": {"agree": 7, "disagree": 0, "too_close_to_tell": 3}, "mean_difference": 0.026, "mean_absolute_difference_as_percent_of_the_mean_size": 6.6, "mean_absolute_difference_in_changes_between_members_as_percent_of_their_mean_size": 6.6}}}, {"quantity": "activation energy of that mover's dilute flux in the easiest direction less the perfect crystal's, in eV (with the segregation energy counted)", "methods_and_checks": [{"for": ["H", "C", "O"], "about": "r²SCAN forms and saddles in the DFT code, from a learned potential's search, with the other methods as single points on those structures, scaled to their own lattices. They're at 0 K, with one defect in a small periodic cell. Each activation energy counts from the lowest state in its own cell, so a boundary that binds the mover can have a higher one than the crystal and still carry more. H, B, C, N and O were made to travel only as interstitials. This sort missed its lab check, of activation energies in metals. Differences between guests in one metal were off by 0.41 eV, or 148% of their measured size. Differences between metals' self-diffusion were off by 0.50 eV, or 54% of their measured size. Most guests' measurements are of the triple product, which includes segregation, and were compared with the route's top over the guest in the perfect crystal. The median of three of our higher-energy boundaries stood for a polycrystal. Each was taken in its easiest direction, though a real polycrystal needs the harder ones too."}, {"for": ["Co"], "about": "r²SCAN forms and saddles in the DFT code, from a learned potential's search, with the other methods as single points on those structures, scaled to their own lattices. They're at 0 K, with one defect in a small periodic cell. Each activation energy counts from the lowest state in its own cell, so a boundary that binds the mover can have a higher one than the crystal and still carry more. H, B, C, N and O were made to travel only as interstitials. This sort missed its lab check, of activation energies in metals. Differences between guests in one metal were off by 0.41 eV, or 148% of their measured size. Differences between metals' self-diffusion were off by 0.50 eV, or 54% of their measured size. Most guests' measurements are of the triple product, which includes segregation, and were compared with the route's top over the guest in the perfect crystal. The median of three of our higher-energy boundaries stood for a polycrystal. Each was taken in its easiest direction, though a real polycrystal needs the harder ones too."}], "members": [{"member": "H", "r²SCAN": 0.01, "PBEsol": -0.04, "RPBE": 0.0}, {"member": "C", "r²SCAN": -0.68, "PBEsol": -0.84, "RPBE": -0.7}, {"member": "O", "r²SCAN": -0.35, "PBEsol": -0.49, "RPBE": -0.35}, {"member": "Co", "note": "For Co as an interstitial, or on a site beside an interstitial Nb atom, at the boundary: in its lowest form the two sides have sheared by 0.4 Å, which one defect couldn't do to a wide boundary, so its energy depends on the cell's coverage. For Co as an interstitial, or on a site beside an interstitial Nb atom, at the boundary: its highest hop along [001] moves 5 atoms at once, by 8.2 Å in all, in a cell only 9.9 Å wide, so its barrier may depend on that width.", "r²SCAN": -1.41, "PBEsol": -1.65, "RPBE": -1.57}], "agreement": {"margin": 0.05, "PBEsol against r²SCAN": {"on_each_member's_sign": {"agree": 3, "disagree": 0, "too_close_to_tell": 1}, "on_each_pair's_order": {"agree": 6, "disagree": 0}, "mean_difference": -0.147, "mean_absolute_difference_as_percent_of_the_mean_size": 24.1, "mean_absolute_difference_in_changes_between_members_as_percent_of_their_mean_size": 12.9}, "RPBE against r²SCAN": {"on_each_member's_sign": {"agree": 3, "disagree": 0, "too_close_to_tell": 1}, "on_each_pair's_order": {"agree": 6, "disagree": 0}, "mean_difference": -0.0475, "mean_absolute_difference_as_percent_of_the_mean_size": 7.8, "mean_absolute_difference_in_changes_between_members_as_percent_of_their_mean_size": 10.7}}}]}